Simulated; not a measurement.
{"film": "amorphous In–Ga–Zn oxide (In:Ga:Zn = 3:1:1)", "defect": "one added O", "series": "Added O atoms in amorphous In–Ga–Zn oxide (In:Ga:Zn = 3:1:1), from site to site", "method": "Plane-wave PAW DFT in our DFT code, at the one k-point (¼, ¼, ¼) and at the film's own fixed lattice. r²SCAN found the structures, with the middle of a smooth cutoff at 330 eV in the searches and then at 540 eV. HSE06, DD-PBE0 and HISS are single points at those structures, at 510 eV. DD-PBE0 has 1/ε∞ = 0.26 of exact exchange, by the film's calculated ε∞, and HISS is a double range-separated hybrid. An even number of electrons was relaxed without spin, and then tested for a lower magnetic state in r²SCAN, but in the hybrids only at a peroxide's saddles with a narrow gap. \"HSE06, relaxed\" is no single point, but has each structure converged again in HSE06. At each charge DFT relaxed starting structures about the site. Where a first round of those gave a form of the wanted sort, with an even number of electrons, a learned potential proposed more. The lowest form of that sort was taken, which needn't be the lowest in the cell. Where hops were searched, it then settled, step by step, into any lower minimum that it reaches with its charge kept, either over less than 0.2 eV or, if that minimum is no hop away, by a way no higher than its lowest hop. The film wasn't annealed about it. At −2 the added O is an oxide ion like the rest, and is taken to be the one that is left over when all O are matched to the perfect film's sites by the least movement. At 0 two O are bonded, as a peroxide. The first starts lay within about 3.5 Å of the chosen O, and were followed wherever they relaxed to. The charge −1, which has one hole within 4.2 Å of the added O, was searched from their forms. A single hole counts as trapped if two atoms have at least 0.45 of its spin in r²SCAN, by Hirshfeld's moments. r²SCAN tends to spread a hole, and to distort the film too little about it. It may find none where a hybrid would, and the hybrids' single points may bind one too weakly. That, or a missed form, would make the correlation energy U too low. So a hole was also relaxed in HSE06 directly, with the metals pushed back from one O near the defect, and the spin set there. It began from r²SCAN's lowest minimum, or from the form with no hole, and r²SCAN's starts may include its result. In \"HSE06, relaxed\", levels and comparisons between sites take the lower of the two forms, unless that hole went over 4.2 Å away. Where it's over 0.1 eV the lower, those comparisons leave out the other methods' values that involve this charge, as a film's means always do. They leave out those values in every method where HSE06's hole didn't stay at the defect, and r²SCAN's lies over 0.2 eV above one that spread or went elsewhere. A hop moves the defect by over 1.5 Å, or changes which anions are bonded to each other. It keeps its charge all the way, and in r²SCAN has a barrier back of at least 0.15 eV. Ways on which the charge leaves for a band weren't aimed at, and don't count. An oxide ion often moves by pushing on the next, so any O within 3 Å of it may make that move. But where the spare's own place moves no more than 1.5 Å, it's called a rearrangement, and isn't ranked among the ion's hops. A peroxide's paths were searched without spin, so a lower one on which its two holes part would be missed. A hop's barrier is r²SCAN's highest saddle over the start, with no zero-point energy or correction for images. Where it has several, those within 0.1 eV of that one were tested too, and some lower ones, as where its prefactor is large. So was every saddle at which a peroxide's bond is over 1.6 Å long, or shared with a third O, as the hybrids raise those. Its rate adds the waiting time over any of them that lengthens the wait by a quarter or more in some method. An untested one may still be the slowest. A rate is along that one way, and counts no time in any minimum but the start. A hop's end may fall further. A single hop may be undone, so these aren't the activation energies of diffusion. Climbing-image nudged elastic bands (NEBs) ran towards the likeliest neighbouring minima. A saddle was sought at each hump, and any that converged was relaxed down both sides, until saddles, or NEBs with no hump, joined the two ends, or a few rounds had run. The lowest hops found are given, with each sort of end in turn. Rates are from harmonic transition-state theory with quantum modes and no thermal expansion, times Skodje and Truhlar's tunnelling factor for a parabolic barrier. A prefactor is one saddle's rate divided by exp(−barrier/kT), so it includes the zero-point energy, which the barrier leaves out. Every method's rate has r²SCAN's prefactor, in which any other mode within 15 cm⁻¹ of zero counts as 15. The modes are the whole cell's, at the lower cutoff. Structures and charges are r²SCAN's. A way that was still unjoined after a few rounds of NEBs was dropped, unless those put it under every joined hop, in which case more were run. In, Ga and Zn count as bonded to O, F or N within 2.65, 2.35 and 2.5 Å, and to Cl within 0.35 more. Two anions are bonded within 2.1 Å, or 2.3 with Cl. A metal's count of O leaves out an added O₂. Its bond to O is broken or made if it passes that length by 0.15 Å on both sides.", "film's_making": "The film is modelled by 8 cubic, periodic and stoichiometric cells of 168 atoms, with no surface and no hydrogen of their own. A learned potential cooled each from a melt, at 10 K/ps from 1,900 to 700 K, at no pressure. r²SCAN relaxed the cells to zero pressure, though a cube keeps a shear stress of about 1 GPa, and aged them: it put a vacancy (neutral, and +2) or a proton at each O, or a hydride beside each metal atom, relaxed, undid that and relaxed again, and kept any form that was over 0.04 eV lower with no O–O or metal–metal bond. A wider search can still find lower ones. A sputtered or ALD film isn't made so, and its structure may differ.", "known_errors": "At 14 sites of seven such defects in two compositions, r²SCAN's search was repeated with about twice the starts and paths. Two, of F and Cl in an O's place, found lower starts and hadn't ended. Of the others' 14 lowest barriers, eight stayed within 0.05 eV, and six fell, by 3 to 23%, so a lower hop is often missed. Converged again in cells four times as large, in r²SCAN at the lower cutoff, 13 barriers moved by 0.06 eV (root mean square; 4% of their mean), and one of them by about 20%. Another, which moves 26 atoms, didn't converge there. At the same structures, 94 r²SCAN barriers, none of them O₂'s, differed in VASP by 0.05 eV (root mean square; 4% of their mean), and the oxide ion's by 9%. Against the RPA at the same structures, 131 barriers of F, Cl, N₂ and the oxide ion differed by 8% in r²SCAN, 4% in HSE06, 5% in DD-PBE0 and 14% in HISS (root mean squares, over their mean of 1.3 eV). But 31 of a peroxide were on average 5% under the RPA's in r²SCAN, and 28% over it in HSE06, 33% in DD-PBE0 and 55% in HISS. These defects' prefactors weren't tested, and nor was the harmonic approximation.", "lab_check": "We know of no measured barrier or rate that is surely this defect's, so these values are unchecked.", "cell": {"atoms": "In42 Ga14 Zn14 O98", "side_Å": 13.0, "film's_density_g/cm³": 6.27}, "site": "cell 3, site 118, an O that was chosen at random, apart from its cell's others", "charges": [{"charge": "−2", "start": {"it_is": "an oxide ion", "its_anions": [{"atom": "O", "its_metals_(and_how_many_O_each_has)": "Ga at 1.87 Å (5 O), Zn at 1.96 Å (5 O), In at 2.20 Å (6 O), In at 2.26 Å (6 O)", "Bader_charge_e": -1.3}]}, "other_charges'_lowest_forms,_with_electrons_at_the_conduction_edge": {"0": {"away_Å": 6.2, "over_this_start,_with_that_move_but_no_barrier_eV": {"r²SCAN": 0.88, "HSE06": 1.18, "DD-PBE0": 1.86, "HISS": 2.08, "HSE06, relaxed": 1.33}}, "−1": {"away_Å": 0.0, "over_this_start,_with_that_move_but_no_barrier_eV": {"r²SCAN": 0.45, "HSE06": 0.84, "DD-PBE0": 1.2, "HISS": 1.4, "HSE06, relaxed": 0.96}}}, "search": "22 relaxations at neighbouring places, 16 NEBs and 22 saddles, some of which may be the same", "hops": [{"hop": "the spare oxide ion moves on", "the_spare's_place_moves,_whichever_O_takes_it,_by_Å": 1.77, "saddles_on_the_way": 3, "film's_change": {"furthest_move": "O by 1.77 Å", "move_over_0.5_Å": "10 O, 2 In, 1 Ga and 1 Zn", "bonds_broken": "5 In–O, 1 Ga–O and 1 Zn–O", "bonds_made": "4 In–O, 2 Ga–O and 1 Zn–O"}, "saddle": {"its_unstable_mode_moves_most": "O", "moving_O's_metals": "Ga at 1.96 Å (5 O), Zn at 1.98 Å (5 O), In at 2.03 Å (5 O)", "atoms_within_3.5_Å_of_the_moving_O_xyz": "O 0.00 0.00 0.00; Ga -0.55 -0.55 1.79; Zn -1.71 0.52 -0.85; In 1.94 0.12 -0.61; O -2.13 0.49 1.14; In 0.43 2.36 1.27; O 0.78 -1.88 1.91; O -0.34 0.97 -2.61; O 0.28 0.89 2.66; O 2.07 2.13 0.07; O -2.15 -1.12 -2.09; Ga -0.41 -0.86 -3.06; O 2.50 -1.85 -0.90; O 3.11 -0.23 1.25; O 0.08 -2.48 -2.32", "imaginary_wavenumber_cm⁻¹": 77}, "end": {"it_is": "an oxide ion", "its_anions": [{"atom": "O", "its_metals_(and_how_many_O_each_has)": "Ga at 1.98 Å (5 O), Zn at 2.02 Å (5 O), Ga at 2.03 Å (5 O), In at 2.15 Å (6 O)", "Bader_charge_e": -1.32}]}, "end_over_the_start_eV": {"r²SCAN": 0.0, "HSE06": 0.12, "DD-PBE0": 0.13, "HISS": 0.37, "HSE06, relaxed": 0.1}, "barrier_eV": {"r²SCAN": 0.44, "HSE06": 0.46, "DD-PBE0": 0.47, "HISS": 0.62, "HSE06, relaxed": 0.46}, "barrier's_range_across_methods": {"eV": 0.19, "percent_of_their_mean": 38}, "zero-point_change_eV": -0.05, "other_saddles_that_slow_it": [{"over_r²SCAN's_highest_eV": {"r²SCAN": -0.02, "HSE06": -0.04, "DD-PBE0": -0.05, "HISS": -0.1}, "imaginary_wavenumber_cm⁻¹": 67, "zero-point_change_eV": -0.03, "prefactor_THz": {"100 °C": 4.4, "250 °C": 3.9, "400 °C": 3.7}}], "rates": {"100 °C": {"prefactor_THz": 15.0, "log10_of_the_rate_per_second": {"r²SCAN": 6.8, "HSE06": 6.7, "DD-PBE0": 6.6, "HISS": 4.7, "HSE06, relaxed": 6.7}, "range_in_decades": 2.1}, "250 °C": {"prefactor_THz": 12.0, "log10_of_the_rate_per_second": {"r²SCAN": 8.4, "HSE06": 8.3, "DD-PBE0": 8.2, "HISS": 7.0, "HSE06, relaxed": 8.3}, "range_in_decades": 1.4}, "400 °C": {"prefactor_THz": 11.0, "log10_of_the_rate_per_second": {"r²SCAN": 9.3, "HSE06": 9.2, "DD-PBE0": 9.2, "HISS": 8.2, "HSE06, relaxed": 9.2}, "range_in_decades": 1.1}}, "notes": ["Its rates count the other saddle given too, while the barrier and the prefactor beside them are those of r²SCAN's highest alone. A height over it is from single points at both saddles, as the search left them, with spin tested only at a narrow gap. Relaxed HSE06 takes HSE06's.", "Much of the cell rearranges on the way, so its barrier and prefactor may depend strongly on the cell's size."]}, {"hop": "the spare oxide ion moves on", "the_spare's_place_moves,_whichever_O_takes_it,_by_Å": 4.6, "saddles_on_the_way": 1, "film's_change": {"furthest_move": "O by 2.62 Å", "move_over_0.5_Å": "6 O and 2 In", "bonds_broken": "5 In–O, 1 Ga–O and 1 Zn–O", "bonds_made": "6 In–O, 1 Ga–O and 1 Zn–O"}, "saddle": {"its_unstable_mode_moves_most": "O", "moving_O's_metals": "Ga at 1.82 Å (4 O), Zn at 1.91 Å (4 O), In at 2.25 Å (6 O)", "atoms_within_3.5_Å_of_the_moving_O_xyz": "O 0.00 0.00 0.00; Ga 0.71 0.15 1.67; Zn -0.61 1.34 -1.22; In -0.53 -1.83 -1.20; O -2.30 -1.49 0.10; O -0.96 -0.25 -2.58; O 0.90 2.60 -0.82; In -2.49 0.02 1.53; O 2.10 -1.00 1.77; O -0.79 0.00 2.82; O 0.55 -2.94 0.18; O 1.45 1.78 2.17; In 2.64 1.45 -1.36; O 1.28 -1.67 -2.61; O -2.67 1.97 0.98", "imaginary_wavenumber_cm⁻¹": 44}, "end": {"it_is": "an oxide ion", "its_anions": [{"atom": "O", "its_metals_(and_how_many_O_each_has)": "In at 2.15 Å (6 O), In at 2.18 Å (6 O), Zn at 2.21 Å (5 O), In at 2.34 Å (6 O)", "Bader_charge_e": -1.31}]}, "end_over_the_start_eV": {"r²SCAN": 0.0, "HSE06": 0.1, "DD-PBE0": 0.11, "HISS": 0.26, "HSE06, relaxed": 0.09}, "barrier_eV": {"r²SCAN": 0.61, "HSE06": 0.67, "DD-PBE0": 0.67, "HISS": 0.72, "HSE06, relaxed": 0.66}, "barrier's_range_across_methods": {"eV": 0.11, "percent_of_their_mean": 16}, "zero-point_change_eV": -0.02, "rates": {"100 °C": {"prefactor_THz": 11.0, "log10_of_the_rate_per_second": {"r²SCAN": 4.8, "HSE06": 4.0, "DD-PBE0": 3.9, "HISS": 3.3, "HSE06, relaxed": 4.1}, "range_in_decades": 1.4}, "250 °C": {"prefactor_THz": 11.0, "log10_of_the_rate_per_second": {"r²SCAN": 7.1, "HSE06": 6.6, "DD-PBE0": 6.5, "HISS": 6.1, "HSE06, relaxed": 6.6}, "range_in_decades": 1.0}, "400 °C": {"prefactor_THz": 11.0, "log10_of_the_rate_per_second": {"r²SCAN": 8.4, "HSE06": 8.0, "DD-PBE0": 8.0, "HISS": 7.6, "HSE06, relaxed": 8.1}, "range_in_decades": 0.8}}}], "barriers_of_the_other_hops_that_were_found,_in_r²SCAN_at_the_lower_cutoff_eV": [1.36, 1.81, 2.08]}, {"charge": "0", "start": {"it_is": "a peroxide ion", "bonds": ["O–O at 1.455 Å"], "its_anions": [{"atom": "O", "its_metals_(and_how_many_O_each_has)": "In at 2.19 Å (6 O), In at 2.24 Å (6 O)", "Bader_charge_e": -0.68}, {"atom": "O", "its_metals_(and_how_many_O_each_has)": "Zn at 2.05 Å (5 O), In at 2.21 Å (6 O), In at 2.22 Å (5 O)", "Bader_charge_e": -0.73}]}, "other_charges'_lowest_forms,_with_electrons_at_the_conduction_edge": {"−1": {"away_Å": 6.2, "over_this_start,_with_that_move_but_no_barrier_eV": {"r²SCAN": -0.43, "HSE06": -0.33, "DD-PBE0": -0.66, "HISS": -0.67, "HSE06, relaxed": -0.37}}, "−2": {"away_Å": 6.2, "over_this_start,_with_that_move_but_no_barrier_eV": {"r²SCAN": -0.88, "HSE06": -1.18, "DD-PBE0": -1.86, "HISS": -2.08, "HSE06, relaxed": -1.33}}}, "search": "36 relaxations at neighbouring places, 17 NEBs and 23 saddles, some of which may be the same", "hops": [{"hop": "the O–O bond passes to another pair of O", "saddles_on_the_way": 2, "film's_change": {"furthest_move": "O by 1.84 Å", "move_over_0.5_Å": "3 O and 1 Zn", "bonds_broken": "1 In–O and 3 Zn–O", "bonds_made": "4 In–O and 2 Zn–O"}, "saddle": {"its_unstable_mode_moves_most": "O", "bonds": ["O–O at 1.789 Å", "O–O at 2.004 Å"], "its_anions": [{"atom": "O", "its_metals_(and_how_many_O_each_has)": "Zn at 2.19 Å (5 O), In at 2.36 Å (5 O), In at 2.47 Å (6 O)", "Bader_charge_e": -0.65}, {"atom": "O", "its_metals_(and_how_many_O_each_has)": "Ga at 1.86 Å (4 O), In at 2.12 Å (6 O), Zn at 2.19 Å (5 O)", "Bader_charge_e": -0.97}, {"atom": "O", "its_metals_(and_how_many_O_each_has)": "In at 2.17 Å (5 O), In at 2.22 Å (6 O), In at 2.31 Å (6 O), Zn at 2.37 Å (5 O)", "Bader_charge_e": -1.14}], "moving_O's_metals": "Zn at 2.19 Å (5 O), In at 2.36 Å (5 O), In at 2.47 Å (6 O)", "atoms_within_3.5_Å_of_the_moving_O_xyz": "O 0.00 0.00 0.00; O -1.65 -0.63 -0.26; O 1.83 0.59 0.56; Zn -1.45 0.66 1.50; In 1.26 -0.27 -1.98; In -0.74 -2.21 0.81; O 1.24 -2.12 -1.09; O -1.00 2.51 -0.30; Zn 0.52 2.52 0.98; O 1.09 -2.01 1.69; Zn -0.28 2.11 -1.98; O 0.02 1.44 2.57; Ga -2.12 -0.33 -2.03; O -0.58 0.36 -2.89; In 2.71 -1.53 0.38; O -1.58 -0.94 2.66; O 1.91 1.75 -1.99; In 1.91 0.41 2.71", "imaginary_wavenumber_cm⁻¹": 286}, "end": {"it_is": "a peroxide ion", "bonds": ["O–O at 1.512 Å"], "its_anions": [{"atom": "O", "its_metals_(and_how_many_O_each_has)": "Ga at 1.86 Å (4 O), In at 2.22 Å (7 O)", "Bader_charge_e": -0.75}, {"atom": "O", "its_metals_(and_how_many_O_each_has)": "Zn at 2.01 Å (4 O), In at 2.22 Å (7 O), In at 2.65 Å (6 O)", "Bader_charge_e": -0.69}]}, "end_over_the_start_eV": {"r²SCAN": 0.71, "HSE06": 0.81, "DD-PBE0": 0.82, "HISS": 0.97, "HSE06, relaxed": 0.8}, "barrier_eV": {"r²SCAN": 1.05, "HSE06": 1.41, "DD-PBE0": 1.45, "HISS": 1.76, "HSE06, relaxed": 1.42}, "barrier's_range_across_methods": {"eV": 0.71, "percent_of_their_mean": 50}, "zero-point_change_eV": -0.07, "rates": {"100 °C": {"prefactor_THz": 370.0, "log10_of_the_rate_per_second": {"r²SCAN": 0.4, "HSE06": -4.5, "DD-PBE0": -5.0, "HISS": -9.2, "HSE06, relaxed": -4.6}, "range_in_decades": 9.6}, "250 °C": {"prefactor_THz": 280.0, "log10_of_the_rate_per_second": {"r²SCAN": 4.3, "HSE06": 0.8, "DD-PBE0": 0.5, "HISS": -2.5, "HSE06, relaxed": 0.8}, "range_in_decades": 6.8}, "400 °C": {"prefactor_THz": 240.0, "log10_of_the_rate_per_second": {"r²SCAN": 6.5, "HSE06": 3.8, "DD-PBE0": 3.6, "HISS": 1.2, "HSE06, relaxed": 3.8}, "range_in_decades": 5.3}}}], "barriers_of_the_other_hops_that_were_found,_in_r²SCAN_at_the_lower_cutoff_eV": [1.25, 1.43, 1.68, 1.97, 2.16, 2.54], "notes": ["r²SCAN's search also met a minimum 0.27 eV under the start, with the defect 3.6 Å away and 4 of the atoms moved by over 0.5 Å.", "In r²SCAN, HSE06, DD-PBE0, HISS and relaxed HSE06, another charge's lowest form lies under the top of every hop that was found, so it may sooner change its charge in a film that has free electrons. Doing so in place may take more."]}], "note_on_the_runs": "A run of rough relaxations has up to four, with the time of all and the steps of the longest.", "run_times": ["rough r²SCAN relaxations of a search, in our DFT code, 15 runs (169 atoms): 363 to 3,395 s each on 4 vCPUs (AMD EPYC, Intel Xeon).", "rough r²SCAN bands, with their saddles and descents, in our DFT code, 33 runs (169 atoms): 227 to 5,215 s each on 4 vCPUs (AMD EPYC, Intel Xeon).", "r²SCAN saddle search and single point, in our DFT code, 3 runs (169 atoms): 386 to 639 s each on 8 vCPUs (AMD EPYC, Intel Xeon).", "single points in HSE06, DD-PBE0, HISS, with the search for lower states, in our DFT code, 6 runs (169 atoms): 41 to 65 s each on one H100.", "HSE06 saddle search and single point, in our DFT code, 3 runs (169 atoms): 35 to 50 s each on one H100.", "r²SCAN relaxation and single point, in our DFT code, 3 runs (169 atoms): 244 to 591 s each on 8 vCPUs (AMD EPYC, Intel Xeon).", "HSE06 relaxation and single point, in our DFT code, 3 runs (169 atoms): 23 to 25 s each on one H100.", "the whole cell's rough r²SCAN force constants, by finite differences, in our DFT code, 6 runs (169 atoms): 195 to 247 s each on one H100.", "single points in r²SCAN, HSE06, DD-PBE0, HISS, with the search for lower states, in our DFT code, 2 runs (169 atoms): 44 to 46 s each on one H100."]}